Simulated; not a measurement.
{"series": "Paramagnetic pairs with B on a site of Si in 4H-SiC, at the charge 0", "what_changes": "its partner (a small v is a vacancy)", "about": "These values are gathered from the members' own records, and the series may have further members that aren't given here. A pair of members is compared in the methods that have both. The methods disagree on it if two put it in opposite orders, each by more than any stated margin, and it's otherwise too close to tell if one is within that margin. Signs are counted likewise. A percentage is null where the mean size is within the margin. Agreement between methods doesn't show that they're right.", "quantities": [{"quantity": "the principal hyperfine coupling of ¹³C, for the shell and along the axis where it's largest in HSE06, in MHz", "methods_and_checks": ["These are calculated by DFT in VASP, in HSE06, a dielectric-dependent PBE0, r²SCAN and PBEsol, all at HSE06's static structure, with no spin–orbit coupling. Even in the hybrids, a small isotropic part can be off by tens of per cent or more for that reason, as each record's tests on radicals show. Each cell has one k-point. For the same spin density a coupling goes as 1/S. Against measured couplings, HSE06's median error in size was 7% for nuclei other than transition-metal guests' own, which passed our check, and 39% for those, which missed it: d³ and d⁵ ions were too small, and the d⁷ and d⁸ ions of Co, Ni and Cu too large."], "members": [{"member": "Be_Si, S = 1/2", "note": "on the hexagonal site of Si and the hexagonal site of Si; its spin is spread widely", "HSE06": 29.7}, {"member": "C_Si, S = 1/2", "note": "on the quasi-cubic site of Si and the quasi-cubic site of Si", "HSE06": 217.0, "DD-PBE0": 204.0, "r²SCAN": 273.0, "PBEsol": 170.0}, {"member": "C_i, S = 1/2", "note": "on the hexagonal site of Si", "HSE06": 207.0, "DD-PBE0": 192.0, "r²SCAN": 266.0, "PBEsol": 155.0}, {"member": "Ge_Si, S = 1/2", "note": "on the hexagonal site of Si and the hexagonal site of Si", "HSE06": 187.0, "DD-PBE0": 172.0, "r²SCAN": 227.0, "PBEsol": 134.0}, {"member": "Mg_Si, S = 3/2", "note": "on the quasi-cubic site of Si and the quasi-cubic site of Si; another state is close", "HSE06": 53.0, "DD-PBE0": 49.0, "r²SCAN": 67.6, "PBEsol": 40.9}, {"member": "O_C, S = 1/2", "note": "on the hexagonal site of C and the quasi-cubic site of Si", "HSE06": 31.4, "DD-PBE0": 29.9, "r²SCAN": 31.6, "PBEsol": 26.4}, {"member": "O_i, S = 1/2", "note": "on the hexagonal site of Si", "HSE06": 216.0, "DD-PBE0": 205.0, "r²SCAN": 270.0, "PBEsol": 179.0}, {"member": "S_C, S = 1/2", "note": "on the hexagonal site of C and the hexagonal site of Si; its one k-point may be rough; its spin is spread widely. In PBEsol this coupling differs between the one k-point and a mesh by 45% of the larger.", "HSE06": 39.3}, {"member": "v_C, S = 1/2", "note": "on the hexagonal site of C and the quasi-cubic site of Si", "HSE06": 31.7, "DD-PBE0": 30.7, "r²SCAN": 35.0, "PBEsol": 27.5}]}, {"quantity": "the principal hyperfine coupling of ²⁹Si, for the shell and along the axis where it's largest in HSE06, in MHz", "methods_and_checks": ["These are calculated by DFT in VASP, in HSE06, a dielectric-dependent PBE0, r²SCAN and PBEsol, all at HSE06's static structure, with no spin–orbit coupling. Even in the hybrids, a small isotropic part can be off by tens of per cent or more for that reason, as each record's tests on radicals show. Each cell has one k-point. For the same spin density a coupling goes as 1/S. Against measured couplings, HSE06's median error in size was 7% for nuclei other than transition-metal guests' own, which passed our check, and 39% for those, which missed it: d³ and d⁵ ions were too small, and the d⁷ and d⁸ ions of Co, Ni and Cu too large."], "members": [{"member": "Be_Si, S = 1/2", "note": "on the hexagonal site of Si and the hexagonal site of Si; its spin is spread widely", "HSE06": 12.3}, {"member": "C_Si, S = 1/2", "note": "on the quasi-cubic site of Si and the quasi-cubic site of Si", "HSE06": 34.7, "DD-PBE0": 31.4, "r²SCAN": 34.4, "PBEsol": 24.8}, {"member": "C_i, S = 1/2", "note": "on the hexagonal site of Si", "HSE06": -96.4, "DD-PBE0": -96.0, "r²SCAN": -101.0, "PBEsol": -93.3}, {"member": "Ge_Si, S = 1/2", "note": "on the hexagonal site of Si and the hexagonal site of Si", "HSE06": 30.2, "DD-PBE0": 26.9, "r²SCAN": 28.7, "PBEsol": 19.0}, {"member": "Mg_Si, S = 3/2", "note": "on the quasi-cubic site of Si and the quasi-cubic site of Si; another state is close. In PBEsol this coupling differs between the one k-point and a mesh by 20% of the larger.", "HSE06": 12.5, "DD-PBE0": 11.4, "r²SCAN": 12.0, "PBEsol": 8.92}, {"member": "O_C, S = 1/2", "note": "on the hexagonal site of C and the quasi-cubic site of Si. In PBEsol this coupling differs between the one k-point and a mesh by 25% of the larger.", "HSE06": -44.7, "DD-PBE0": -43.4, "r²SCAN": -46.8, "PBEsol": -40.8}, {"member": "O_i, S = 1/2", "note": "on the hexagonal site of Si", "HSE06": 34.5, "DD-PBE0": 31.3, "r²SCAN": 34.9, "PBEsol": 24.7}, {"member": "S_C, S = 1/2", "note": "on the hexagonal site of C and the hexagonal site of Si; its one k-point may be rough; its spin is spread widely. In PBEsol this coupling differs between the one k-point and a mesh by 26% of the larger.", "HSE06": -54.9}, {"member": "v_C, S = 1/2", "note": "on the hexagonal site of C and the quasi-cubic site of Si", "HSE06": -500.0, "DD-PBE0": -472.0, "r²SCAN": -540.0, "PBEsol": -401.0}]}]}